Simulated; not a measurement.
{"series": "Adsorption of the compounds SiX4 on 4H-SiC(0001), with one OH on each top Si atom, beyond DFT", "what_changes": "the ligands", "about": "These values are gathered from the members' own records, and the series may have further members that aren't given here. A pair of members is compared in the methods that have both. The methods disagree on it if two put it in opposite orders, each by more than any stated margin, and it's otherwise too close to tell if one is within that margin. Signs are counted likewise. A percentage is null where the mean size is within the margin. Agreement between methods doesn't show that they're right.", "quantities": [{"quantity": "adsorption energy, in eV", "methods_and_checks": ["Plane-wave PAW DFT, with one adsorbate in a periodic slab's cell. A learned potential proposed the poses, r²SCAN+rVV10 relaxed the best, and the other functionals took its lowest structure, which they relaxed again on metals and left as it was elsewhere, so another form may be lower in them. Each value is for the lowest structure found in which the adsorbate stays whole, counted from the clean slab and the free adsorbate, and is negative for binding. A member that reacted in every start, or in effect in its lowest structure, is missing. Reactions weren't searched for and no barrier was calculated, so a member with no remark on a lower product may be only metastable too. Members can also differ in their cell, as each one's coverage shows, and unlike surfaces in their slab's thickness and in how fully they're ended. The methods beyond DFT are single points on r²SCAN+rVV10's structures. The RPA takes the whole slab and PBEsol's orbitals, and rSE adds renormalised single excitations. A CCSD(T)-corrected value is RPA+rSE's on the slab, or failing that r²SCAN+rVV10's, plus CCSD(T)'s difference from it on a capped cluster."], "members": [{"member": "SiH4", "note": "1.0 per nm²; no bond to the surface; in r²SCAN+rVV10 its class is unchecked against measurements; in CCSD(T) its class is unchecked against measurements", "CCSD(T)-corrected": -0.18, "RPA+rSE": -0.18, "RPA": -0.13, "r²SCAN+rVV10": -0.2, "rev-vdW-DF2": -0.18, "RPBE-D3": -0.2, "HSE06-D3": -0.24, "ωB97M-V": -0.23}, {"member": "SiCl4", "note": "1.0 per nm²; no bond to the surface; in r²SCAN+rVV10 its class is unchecked against measurements; in CCSD(T) its class is unchecked against measurements", "CCSD(T)-corrected": -0.31, "RPA+rSE": -0.33, "RPA": -0.26, "r²SCAN+rVV10": -0.38, "rev-vdW-DF2": -0.32, "RPBE-D3": -0.35, "HSE06-D3": -0.44, "ωB97M-V": -0.42}], "agreement": {"margin": 0.05, "all methods": {"on_each_member's_sign": {"agree": 2, "disagree": 0}, "on_each_pair's_order": {"agree": 1, "disagree": 0}}, "RPA+rSE against CCSD(T)-corrected": {"on_each_member's_sign": {"agree": 2, "disagree": 0}, "on_each_pair's_order": {"agree": 1, "disagree": 0}, "mean_difference": -0.01, "mean_absolute_difference_as_percent_of_the_mean_size": 4.1, "mean_absolute_difference_in_changes_between_members_as_percent_of_their_mean_size": 15.4}, "RPA against CCSD(T)-corrected": {"on_each_member's_sign": {"agree": 2, "disagree": 0}, "on_each_pair's_order": {"agree": 1, "disagree": 0}, "mean_difference": 0.05, "mean_absolute_difference_as_percent_of_the_mean_size": 20.4, "mean_absolute_difference_in_changes_between_members_as_percent_of_their_mean_size": 0.0}, "r²SCAN+rVV10 against CCSD(T)-corrected": {"on_each_member's_sign": {"agree": 2, "disagree": 0}, "on_each_pair's_order": {"agree": 1, "disagree": 0}, "mean_difference": -0.045, "mean_absolute_difference_as_percent_of_the_mean_size": 18.4, "mean_absolute_difference_in_changes_between_members_as_percent_of_their_mean_size": 38.5}, "rev-vdW-DF2 against CCSD(T)-corrected": {"on_each_member's_sign": {"agree": 2, "disagree": 0}, "on_each_pair's_order": {"agree": 1, "disagree": 0}, "mean_difference": -0.005, "mean_absolute_difference_as_percent_of_the_mean_size": 2.0, "mean_absolute_difference_in_changes_between_members_as_percent_of_their_mean_size": 7.7}, "RPBE-D3 against CCSD(T)-corrected": {"on_each_member's_sign": {"agree": 2, "disagree": 0}, "on_each_pair's_order": {"agree": 1, "disagree": 0}, "mean_difference": -0.03, "mean_absolute_difference_as_percent_of_the_mean_size": 12.2, "mean_absolute_difference_in_changes_between_members_as_percent_of_their_mean_size": 15.4}, "HSE06-D3 against CCSD(T)-corrected": {"on_each_member's_sign": {"agree": 2, "disagree": 0}, "on_each_pair's_order": {"agree": 1, "disagree": 0}, "mean_difference": -0.095, "mean_absolute_difference_as_percent_of_the_mean_size": 38.8, "mean_absolute_difference_in_changes_between_members_as_percent_of_their_mean_size": 53.8}, "ωB97M-V against CCSD(T)-corrected": {"on_each_member's_sign": {"agree": 2, "disagree": 0}, "on_each_pair's_order": {"agree": 1, "disagree": 0}, "mean_difference": -0.08, "mean_absolute_difference_as_percent_of_the_mean_size": 32.7, "mean_absolute_difference_in_changes_between_members_as_percent_of_their_mean_size": 46.2}}}]}